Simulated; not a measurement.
{"series": "Pairs of an interstitial F with a defect on a site of Ga in wurtzite GaN, at the charge +1", "what_changes": "the partner", "about": "These values are gathered from the members' own records, and the series may have further members that aren't given here. A pair of members is compared in the methods that have both. The methods disagree on it if two put it in opposite orders, each by more than any stated margin, and it's otherwise too close to tell if one is within that margin. Signs are counted likewise. A percentage is null where the mean size is within the margin. Agreement between methods doesn't show that they're right.", "quantities": [{"quantity": "the relaxation volume with the Fermi level tied to the conduction band's edge, in Å³", "methods_and_checks": ["Plane-wave PAW DFT, from supercells' stresses, with each method on its own lattice. Against measurements, and as a share of their mean size, HSE06 missed the volumes of 12 dopants in Si, Ge, GaAs and diamond by 20% on average, the pressure shifts of 16 levels in Si, Ge, GaAs and InP by 19%, and the traceless dipoles of 6 defects in Si and diamond by 26%, with every clear sign right. Most of those levels' shifts are largely the band's own. No other host was checked, and so no oxide or nitride."], "members": [{"member": "Al on a site of Ga", "HSE06": 15.4, "DD-r²SCAN": 15.1, "r²SCAN": 15.3}, {"member": "Mn on a site of Ga", "HSE06": 12.3, "DD-r²SCAN": 12.6, "r²SCAN": 11.9}, {"member": "Sn on a site of Ga", "HSE06": 23.3, "DD-r²SCAN": 22.9, "r²SCAN": 23.3}], "agreement": {"margin": 0.7, "all methods": {"on_each_member's_sign": {"agree": 3, "disagree": 0}, "on_each_pair's_order": {"agree": 3, "disagree": 0}}, "DD-r²SCAN against HSE06": {"on_each_member's_sign": {"agree": 3, "disagree": 0}, "on_each_pair's_order": {"agree": 3, "disagree": 0}, "mean_difference": -0.133, "mean_absolute_difference_as_percent_of_the_mean_size": 2.0, "mean_absolute_difference_in_changes_between_members_as_percent_of_their_mean_size": 6.4}, "r²SCAN against HSE06": {"on_each_member's_sign": {"agree": 3, "disagree": 0}, "on_each_pair's_order": {"agree": 3, "disagree": 0}, "mean_difference": -0.167, "mean_absolute_difference_as_percent_of_the_mean_size": 1.0, "mean_absolute_difference_in_changes_between_members_as_percent_of_their_mean_size": 3.6}}}]}